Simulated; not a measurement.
{"subject": "The ideal tensile strength of the Σ9 (114)[1-10] symmetric tilt boundary of Mo (bcc), with C as an interstitial", "series": ["Tensile strength of the Σ9 (114)[1-10] symmetric tilt boundary of Mo (bcc) with guests, at 4.7 atoms per nm²", "Tensile strength of grain boundaries of Mo (bcc) with C"], "method": "Plane-wave PAW DFT in VASP 6.6.1 (our patched build, which its runs name), at 0 K, without vibrations or spin–orbit coupling. A periodic bicrystal is stretched along its boundaries' normal, with its width held at the bulk's and no shear strain, and its atoms are relaxed at each step. The strength is the highest normal stress on that path. r²SCAN, PBEsol and RPBE each have a path of their own, on their own lattice and with their own random shaking. The cell is too small for a crack or a dislocation to start locally, so this is an ideal strength, far above a real one. The cell has 36 sites, is 4.5 Å across at its narrowest, and has two equivalent boundaries about 14 Å apart. Their starting form was proposed by a search on potentials, relaxed by DFT in our DFT code, and scaled to VASP's lattice. Strains count from that clean cell's height. Each boundary has one C atom for every 0.21 nm², started at the site that was lowest for it in a wider cell, though another may be lower at this coverage. Whether so much would gather there isn't tested. A large guest's path starts compressed, and that of a small one on a site may start stretched. The clean boundary is pulled in the same cell, which may be wider than its smallest repeat, and so weaker. The steps are of 3% strain, until the stress has fallen by a fifth, or for three steps after its highest. Two more, of 1.5% and 0.75%, then start from the highest point so far. Each step's start is shaken by 0.02 Å, and relaxed without symmetry, by an optimiser of ours, to 0.008 eV/Å, or until its stress is 30% under the highest. So a stress that is marked as not fully relaxed shows only where we stopped, and might have fallen to nothing. No test for saddles follows, and the highest point usually lies slightly past an instability. The datasets are C and Mo_sv, the cutoff is 520 eV, and the Gaussian smearing is 0.15 eV. The bicrystal's mesh is 7×6×1. Stresses are corrected for the basis's own (Pulay) stress, which was found from the bulk's energies, and is +0.0 GPa in r²SCAN. The k-points that are listed for the lattice's runs are counted before the crystal's symmetry reduced them. The paths have no spin. r²SCAN's highest point is also solved from a start with parallel moments on its transition metals, though a rough first run in PBEsol can remove weak ones.", "known_errors": "In our tests, other shaking and a finer k-mesh changed 15 strengths of six boundaries by a median 2%, but one by over 10% (Cu with Bi), and moved Cu's stresses before the peak by up to 9% of its strength, and Al's by about 5%. Merely rerunning an Ir boundary that rearranges changed its strength by up to 12%. Doubling the cell's narrow side lowered the strength of Mo's Σ5 (310) by 11%, and made the Σ3 (111) of Mo and W give way sooner too, but didn't change that of NiAl's Σ5 (310). A second code, our DFT code, with the unstretched cell's height and shear relaxed, gave seven r²SCAN strengths from 5% lower to 0.5% higher. ", "lab_check": "This sort passed its lab check, of the sign of a guest's effect in metals, but with no margin. By the median of two or three boundaries, r²SCAN had the right sign for 36 of 37 pairs of guest and metal that mechanical tests find embrittled, and for 4 of 6 that they find strengthened. Three of those six changes are within 2% of zero, and it wrongly has Th weaken Ir by about 30%. Two more pairs had too few values. Most of the measurements are loose, and the strengths' sizes are unchecked.", "the_clean_boundary": {"strain_percent_and_stress_GPa": {"r²SCAN": [[0.0, 0.1], [3.0, 9.8], [6.0, 17.8], [9.0, 23.8], [12.0, 27.3], [12.75, 18.9, "not fully relaxed"], [13.5, 17.3, "not fully relaxed"], [15.0, 14.6, "not fully relaxed"]], "PBEsol": [[0.0, 0.2], [3.0, 10.2], [6.0, 18.5], [9.0, 24.8], [12.0, 29.0], [13.5, 29.6], [14.25, 17.3, "not fully relaxed"], [15.0, 14.3, "not fully relaxed"]], "RPBE": [[0.0, -0.3], [3.0, 8.7], [6.0, 16.1], [9.0, 21.6], [12.0, 24.8], [12.75, 24.6], [13.5, 16.4, "not fully relaxed"], [15.0, 15.5, "not fully relaxed"]]}, "strength_GPa": {"r²SCAN": 27.3, "PBEsol": 29.6, "RPBE": 24.8}, "r²SCAN_at_the_highest_stress": {"mean_sideways_stress_GPa": 14.5, "shear_stress_on_the_plane_GPa": 0.0}, "r²SCAN_structures": {"most_stretched_bond": {"atoms": "Mo–Mo", "length_A": {"at_0_percent": 3.12, "at_the_highest_stress": 3.89}, "its_nearer_atom_from_a_boundary_A": 0.3}, "roomiest_hole": {"at_0_percent": {"radius_to_the_nearest_nucleus_A": 2.1, "that_atom's_first_distance_from_a_boundary_A": 1}, "at_the_highest_stress": {"radius_to_the_nearest_nucleus_A": 2.4, "that_atom's_first_distance_from_a_boundary_A": 0}, "at_15_percent_not_fully_relaxed": {"radius_to_the_nearest_nucleus_A": 2.8, "that_atom's_first_distance_from_a_boundary_A": 3}}, "largest_sideways_slip_between_neighbours_A": {"at_the_highest_stress": 0.2, "at_15_percent_not_fully_relaxed": 0.6}}}, "the_boundary_with_C": {"strain_percent_and_stress_GPa": {"r²SCAN": [[0.0, -4.5], [3.0, 7.9], [6.0, 17.9], [9.0, 25.5], [12.0, 31.3], [15.0, 35.3], [18.0, 37.8], [18.75, 38.3], [19.5, 25.3, "not fully relaxed"], [21.0, 24.9, "not fully relaxed"]], "PBEsol": [[0.0, -4.6], [3.0, 8.0], [6.0, 18.1], [9.0, 25.9], [12.0, 31.8], [15.0, 35.9], [18.0, 38.5], [18.75, 38.9], [19.5, 24.6, "not fully relaxed"], [21.0, 25.3, "not fully relaxed"]], "RPBE": [[0.0, -4.2], [3.0, 7.1], [6.0, 16.1], [9.0, 23.0], [12.0, 28.1], [15.0, 31.7], [18.0, 33.8], [18.75, 22.8, "not fully relaxed"], [19.5, 21.8, "not fully relaxed"], [21.0, 23.2, "not fully relaxed"]]}, "strength_GPa": {"r²SCAN": 38.3, "PBEsol": 38.9, "RPBE": 33.8}, "r²SCAN_at_the_highest_stress": {"mean_sideways_stress_GPa": 22.9, "shear_stress_on_the_plane_GPa": 0.0}, "r²SCAN_structures": {"most_stretched_bond": {"atoms": "C–Mo", "length_A": {"at_0_percent": 2.25, "at_the_highest_stress": 2.69}, "its_nearer_atom_from_a_boundary_A": 0.1}, "roomiest_hole": {"at_0_percent": {"radius_to_the_nearest_nucleus_A": 1.9, "that_atom's_first_distance_from_a_boundary_A": 0}, "at_the_highest_stress": {"radius_to_the_nearest_nucleus_A": 2.2, "that_atom's_first_distance_from_a_boundary_A": 4}, "at_21_percent_not_fully_relaxed": {"radius_to_the_nearest_nucleus_A": 3.2, "that_atom's_first_distance_from_a_boundary_A": 1}}, "largest_sideways_slip_between_neighbours_A": {"at_the_highest_stress": 0.2, "at_21_percent_not_fully_relaxed": 0.4}}}, "result": {"strength_GPa": {"r²SCAN": 38.3, "PBEsol": 38.9, "RPBE": 33.8}, "change_from_the_clean_boundary_percent": {"r²SCAN": 40.0, "PBEsol": 31.3, "RPBE": 36.6}, "agreement": "The methods span 13% of the highest strength. In r²SCAN, PBEsol and RPBE it's stronger than the clean boundary."}, "structure": {"about": "The bicrystal at its highest stress, relaxed in r²SCAN, in Cartesian Å. Its boundaries began near 0.5 and 0.0 of its height.", "cell": [[4.462, 0.0, 0.0], [-2.231, 4.733, 0.0], [0.0, 0.0, 32.457]], "atoms": ["Mo 1.12 3.63 0.12", "Mo 1.12 0.94 0.10", "Mo -1.11 2.75 1.64", "Mo 3.35 0.23 2.67", "Mo 1.12 2.37 3.49", "Mo 1.12 -0.19 4.35", "Mo 3.35 1.93 5.24", "Mo 1.12 4.10 6.08", "Mo 1.13 1.50 6.96", "Mo -1.10 3.67 7.78", "Mo 3.36 1.07 8.69", "Mo 1.13 3.23 9.51", "Mo 1.13 0.64 10.39", "Mo -1.10 2.81 11.23", "Mo 3.36 0.19 12.12", "Mo 1.13 2.37 12.98", "Mo -1.10 4.50 13.80", "Mo 3.36 1.99 14.83", "Mo 1.13 1.11 16.35", "Mo 1.13 3.80 16.35", "Mo 3.36 1.99 17.87", "Mo -1.10 4.50 18.90", "Mo 1.13 2.37 19.72", "Mo 1.13 4.93 20.58", "Mo -1.10 2.81 21.47", "Mo 1.13 0.64 22.31", "Mo 1.13 3.23 23.19", "Mo 3.36 1.07 24.01", "Mo -1.10 3.67 24.92", "Mo 1.13 1.51 25.74", "Mo 1.12 4.10 26.62", "Mo 3.36 1.93 27.45", "Mo -1.11 4.55 28.35", "Mo 1.12 2.37 29.20", "Mo 3.35 0.24 30.03", "Mo -1.11 2.75 31.05", "C -1.10 3.69 16.35", "C 3.35 1.05 0.10"]}, "run_times": ["r²SCAN stresses of the perfect crystal, for its lattice, in VASP (1 atoms): 112 s on 16 vCPUs (AMD EPYC).", "PBEsol stresses of the perfect crystal, for its lattice, in VASP (1 atoms): 44 s on 16 vCPUs (AMD EPYC).", "RPBE stresses of the perfect crystal, for its lattice, in VASP (1 atoms): 45 s on 16 vCPUs (Intel Xeon).", "r²SCAN relaxation in VASP, 18 runs (36 to 38 atoms): 1,255 to 7,210 s each on 32 vCPUs (AMD EPYC, Intel Xeon).", "r²SCAN single point from other starting moments in VASP, 2 runs (36 to 38 atoms): 1,236 to 1,387 s each on 32 vCPUs (AMD EPYC, Intel Xeon).", "PBEsol relaxation in VASP, 18 runs (36 to 38 atoms): 582 to 4,030 s each on 32 vCPUs (AMD EPYC, Intel Xeon).", "RPBE relaxation in VASP, 18 runs (36 to 38 atoms): 738 to 3,467 s each on 32 vCPUs (AMD EPYC, Intel Xeon)."]}